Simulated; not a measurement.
{"title": "Ordered monolayers of R–COOH (R = butyl) on bare Cu(110)", "method": "Plane-wave PAW DFT in VASP 6.6.1, at 0 K with no vibrations. rev-vdW-DF2 relaxed the structures, and r²SCAN+rVV10, optB88-vdW and BEEF-vdW are single points on those. The three vdW-DFs use VASP's recommended PAW datasets at 500 eV, and r²SCAN+rVV10 harder ones at 600 eV. The single points have real-space projectors, a dipole correction and on a metal a finer mesh of k-points than the relaxations. Smearing is Gaussian, of 0.15 eV on a metal and otherwise 0.03, and energies are extrapolated to none. At each density, rigid molecules with extended chains were packed from random starts, the learned potential PET-MAD-S with D3 relaxed and varied the best of those, and DFT relaxed the lowest few. The free molecule is the lowest of up to four conformers, with its chain extended.", "known_errors": "This kind of calculation missed our marks against measured monolayers, each of which was compared at its measured density, or else at the one with the lowest energy per molecule. For 33 layers the change of work function was off by 0.5 to 0.6 eV (69 to 87%, by the functional), mostly too negative, which is about as poor as guessing one value. Only 8 of those were measured from a clean face, and there rev-vdW-DF2 was off by 0.4 eV (56%). The tilts of 22 were off by 23° (109%), mostly too large. The thicknesses of 13 were off by 18%, and the densities of 18 by 19%, both mostly too small. The energies are unchecked. A second, harder search of 55 random layers found a packing over 0.1 eV lower for 3 of them, by up to 0.3 eV (16%). It moved their changes of work function, which depend strongly on the packing, by about 0.14 eV (12%) on average, and by up to 1.6 eV. Finer k-points moved 16 layers' energies by at most 0.02 eV (0.3% on average). The layer is a perfect crystal with at most three molecules in its cell, on a flat face. So small a cell can space the heads unevenly, which overstates a layer's crowding. A real layer has disordered chains, domains and pinholes, and may rebuild the face, as thiolates do on Cu, Ag and Au by binding adatoms. The search started from the stated form of the head, with acidic protons free to move, so another form may be lower. No barrier to forming the layer, or to its falling apart, was calculated. The energies leave out the entropy that a gas loses on binding, and any solvent, so they don't by themselves say which density forms. ", "face": {"name": "bare Cu(110)", "made": "The slab was cut from the bulk crystal, with 6 atomic layers. The lowest 2 are held at the bulk's places. It keeps the lattice constants of r²SCAN+rVV10, and was relaxed again in each layer's own cell.", "known_error": "This slab is thin: in single points with six more planes, two layers bound about 0.05 eV (2 to 5%) more weakly, and their changes of work function were up to 0.1 eV more negative, which is a third of the smaller."}, "molecule": {"formula": "C₅H₁₀O₂", "smiles": "OC(=O)CCCC", "R": "butyl"}, "equation": "R–COOH → RCOO* + ½ H₂", "notation": "* marks what is on the face, and a negative energy is downhill from the clean face and the gas. A tilt is from the face's normal, and the thickness runs from the clean face's highest atom to each molecule's highest, both other than H, and is averaged over the cell's molecules. The change of work function is that of the vacuum level over the face, against that under the slab.", "layers": [{"molecules_per_nm²": 5.58, "area_per_molecule_Å²": 17.9, "molecules_in_the_cell": 1, "k_points": "10×10", "energy_of_the_equation_per_molecule_eV": {"rev-vdW-DF2": -1.36, "r²SCAN+rVV10": -1.67, "optB88-vdW": -1.61, "BEEF-vdW": -0.95}, "energy_per_area_in_rev-vdW-DF2_eV_per_nm²": -7.6, "change_of_work_function_eV": {"rev-vdW-DF2": -0.19, "r²SCAN+rVV10": -0.11, "optB88-vdW": -0.15, "BEEF-vdW": 0.03}, "work_function_of_the_clean_slab_eV": {"rev-vdW-DF2": 4.74, "r²SCAN+rVV10": 4.55, "optB88-vdW": 4.75, "BEEF-vdW": 4.64}, "tilt_of_each_tail_degrees": [34], "thickness_Å": 6.9, "gauche_bonds_within_the_cell's_tails": 0, "each_molecule's_bonds_to_the_face_Å": ["O–Cu 1.92, O–Cu 1.94"], "packings_relaxed_with_the_potential": 58, "DFT's_other_packings_above_it_eV_per_molecule": [0.12, 0.14]}, {"molecules_per_nm²": 4.46, "area_per_molecule_Å²": 22.4, "molecules_in_the_cell": 2, "k_points": "4×10", "energy_of_the_equation_per_molecule_eV": {"rev-vdW-DF2": -1.43, "r²SCAN+rVV10": -1.7, "optB88-vdW": -1.65, "BEEF-vdW": -1.2}, "energy_per_area_in_rev-vdW-DF2_eV_per_nm²": -6.4, "change_of_work_function_eV": {"rev-vdW-DF2": -0.35, "r²SCAN+rVV10": -0.3, "optB88-vdW": -0.31, "BEEF-vdW": -0.15}, "work_function_of_the_clean_slab_eV": {"rev-vdW-DF2": 4.72, "r²SCAN+rVV10": 4.55, "optB88-vdW": 4.74, "BEEF-vdW": 4.65}, "tilt_of_each_tail_degrees": [36, 50], "thickness_Å": 6.7, "gauche_bonds_within_the_cell's_tails": 0, "each_molecule's_bonds_to_the_face_Å": ["O–Cu 1.94, O–Cu 1.94", "O–Cu 1.94, O–Cu 1.94"], "packings_relaxed_with_the_potential": 80, "DFT's_other_packings_above_it_eV_per_molecule": [0.01, 0.02]}, {"molecules_per_nm²": 3.72, "area_per_molecule_Å²": 26.9, "molecules_in_the_cell": 1, "k_points": "7×9", "energy_of_the_equation_per_molecule_eV": {"rev-vdW-DF2": -1.4, "r²SCAN+rVV10": -1.67, "optB88-vdW": -1.61, "BEEF-vdW": -1.18}, "energy_per_area_in_rev-vdW-DF2_eV_per_nm²": -5.2, "change_of_work_function_eV": {"rev-vdW-DF2": -0.32, "r²SCAN+rVV10": -0.28, "optB88-vdW": -0.28, "BEEF-vdW": -0.14}, "work_function_of_the_clean_slab_eV": {"rev-vdW-DF2": 4.73, "r²SCAN+rVV10": 4.55, "optB88-vdW": 4.75, "BEEF-vdW": 4.66}, "tilt_of_each_tail_degrees": [54], "thickness_Å": 6.0, "gauche_bonds_within_the_cell's_tails": 0, "each_molecule's_bonds_to_the_face_Å": ["O–Cu 1.94, O–Cu 1.95"], "packings_relaxed_with_the_potential": 70, "DFT's_other_packings_above_it_eV_per_molecule": [0.04, 0.08]}], "between_the_densities": {"molecules_per_nm²_with_the_lowest_energy_per_molecule": {"rev-vdW-DF2": 4.46, "r²SCAN+rVV10": 4.46, "optB88-vdW": 4.46, "BEEF-vdW": 4.46}, "one_density_is_within_0.05_eV_of_the_lowest_in_every_method": true, "energy_of_each_added_molecule_eV": {"from 3.72 to 4.46 per nm²": {"rev-vdW-DF2": -1.6, "r²SCAN+rVV10": -1.8, "optB88-vdW": -1.9, "BEEF-vdW": -1.3}, "from 4.46 to 5.58 per nm²": {"rev-vdW-DF2": -1.1, "r²SCAN+rVV10": -1.5, "optB88-vdW": -1.4, "BEEF-vdW": 0.0}}, "note": "An added molecule's energy is a small difference between two layers, which magnifies their errors several times."}, "structure_of_one_layer": {"molecules_per_nm²": 4.46, "cell_Å": [[-7.552, 7.121, 0.0], [-2.518, -3.56, 0.0], [0.0, 0.0, 36.0]], "atoms_Å": ["Cu -6.29 5.34 1.00 held", "Cu -7.55 3.56 2.26 held", "Cu -6.29 5.34 3.54", "Cu -7.56 3.55 4.86", "Cu -6.30 5.32 6.12", "Cu -2.52 0.00 7.25", "Cu -3.78 1.78 1.00 held", "Cu -5.04 0.00 2.26 held", "Cu -3.78 1.79 3.54", "Cu -5.03 0.02 4.85", "Cu -3.77 1.80 6.10", "Cu -7.57 3.54 7.38", "Cu -6.29 1.78 1.00 held", "Cu -5.04 3.56 2.26 held", "Cu -6.29 1.78 3.54", "Cu -5.03 3.57 4.86", "Cu -6.29 1.79 6.12", "Cu -0.05 -0.01 7.35", "Cu -3.78 -1.78 1.00 held", "Cu -2.52 0.00 2.26 held", "Cu -3.78 -1.78 3.53", "Cu -2.52 0.00 4.79", "Cu -3.78 -1.78 6.09", "Cu -5.02 3.57 7.38", "Cu -1.26 -1.78 1.00 held", "Cu 0.00 0.00 2.26 held", "Cu -1.25 -1.79 3.54", "Cu -0.00 -0.02 4.84", "Cu -1.27 -1.80 6.10", "Cu -4.99 0.01 7.36", "O -10.08 3.55 9.28", "C -8.95 3.62 9.87", "O -7.81 3.61 9.30", "C -8.99 3.77 11.38", "C -7.67 3.51 12.10", "C -7.76 3.81 13.60", "C -6.46 3.53 14.34", "H -9.80 3.12 11.76", "H -9.33 4.80 11.57", "H -7.37 2.45 11.94", "H -6.88 4.12 11.63", "H -8.04 4.87 13.74", "H -8.58 3.21 14.05", "H -6.53 3.78 15.41", "H -6.18 2.46 14.27", "H -5.62 4.11 13.92", "O -4.80 3.43 9.30", "C -3.66 3.38 9.88", "O -2.53 3.47 9.30", "C -3.66 3.15 11.37", "C -2.90 1.87 11.76", "C -3.02 1.57 13.26", "C -2.25 0.33 13.68", "H -4.70 3.11 11.72", "H -3.18 4.03 11.85", "H -3.30 1.02 11.17", "H -1.84 1.98 11.47", "H -2.67 2.45 13.84", "H -4.09 1.45 13.51", "H -2.39 0.10 14.74", "H -2.58 -0.55 13.10", "H -1.17 0.45 13.50"]}, "run_times": ["rev-vdW-DF2 relaxation of a molecule in VASP, with the learned potential PET-MAD-S choosing the steps, 2 runs (17 atoms): 191 to 204 s each on 32 vCPUs (AMD EPYC).", "single points of a molecule in VASP, in rev-vdW-DF2, optB88-vdW, BEEF-vdW (17 atoms): 233 s on 32 vCPUs (AMD EPYC).", "single points of a molecule in VASP, in r²SCAN+rVV10 (17 atoms): 247 s on 32 vCPUs (Intel Xeon).", "rev-vdW-DF2 relaxation of a molecule in VASP, with the learned potential PET-MAD-S choosing the steps (2 atoms): 160 s on 8 vCPUs (AMD EPYC).", "single points of a molecule in VASP, in rev-vdW-DF2, optB88-vdW, BEEF-vdW (2 atoms): 206 s on 8 vCPUs (AMD EPYC).", "single points of a molecule in VASP, in r²SCAN+rVV10 (2 atoms): 183 s on 8 vCPUs (AMD EPYC).", "search over packings with the learned potential PET-MAD-S and D3, 2 runs (28 to 34 atoms): 189 to 252 s each on 16 vCPUs (Intel Xeon).", "rev-vdW-DF2 relaxation in VASP, with the learned potential PET-MAD-S choosing the steps, 13 runs (12 to 34 atoms): 381 to 2,344 s each on 16 vCPUs (AMD EPYC, Intel Xeon).", "single points in VASP, in rev-vdW-DF2, optB88-vdW, BEEF-vdW, 6 runs (12 to 34 atoms): 1,070 to 2,536 s each on 16 vCPUs (AMD EPYC, Intel Xeon).", "single points in VASP, in r²SCAN+rVV10, 6 runs (12 to 62 atoms): 671 to 3,008 s each on 32 vCPUs (AMD EPYC, Intel Xeon).", "single points in VASP, in rev-vdW-DF2, with spin, 2 runs (28 to 34 atoms): 458 to 518 s each on 16 vCPUs (AMD EPYC).", "search over packings with the learned potential PET-MAD-S and D3 (62 atoms): 397 s on 32 vCPUs (Intel Xeon).", "rev-vdW-DF2 relaxation in VASP, with the learned potential PET-MAD-S choosing the steps, 3 runs (62 atoms): 1,376 to 2,411 s each on 32 vCPUs (AMD EPYC, Intel Xeon).", "single points in VASP, in rev-vdW-DF2, optB88-vdW, BEEF-vdW, 2 runs (62 atoms): 2,711 to 2,844 s each on 32 vCPUs (AMD EPYC).", "single points in VASP, in rev-vdW-DF2, with spin (62 atoms): 584 s on 32 vCPUs (Intel Xeon)."]}